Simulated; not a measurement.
{"material": "R-3m RbTmO₂(0001) on R-3m TlErS₂(0001)", "family": "junctions of semiconductors and insulators", "design": {"substrate": "TlErS2", "film": "RbTmO2", "fit": 1}, "method": "One abrupt interface between two stoichiometric slabs in vacuum, at 0 K, with the film strained to the substrate. Indices are on the axes of each space group's standard setting. Each crystal was relaxed beforehand in r²SCAN+rVV10 in VASP. The learned potential PET-MAD ranked its faces and endings, and with D3 chose the arrangement, and but for magnetic metals and some other magnets set the film's thinning and inner displacements and each slab's far face, which DFT holds as they are. r²SCAN+rVV10 in our DFT code (PAW, 480 eV, dipole correction) relaxed up to 6 Å on each side of the interface, and the same atoms of each slab alone, for up to three pairs of endings. The values are those of the pair with the highest work of separation less the cost of its two cuts, which is the potential's less what the bare slabs gain in DFT. Band edges are those of the unstrained bulk crystals in HSE06, plus any spin–orbit shift from r²SCAN in VASP, lined up by the atoms' potentials in each slab's middle, and followed to the interface along any field there.", "check_against_measurements": {"summary": "The valence offsets were compared with published measurements on 103 pairs, whatever face was measured, and the conduction offsets on 40, many of them derived from measured gaps. They were 0.91 and 0.93 eV off (root mean square). Half of the valence offsets were within 0.38 eV, but 19 missed by over 1 eV, and the worst by 3.9 eV. Sorted afterwards, those with a face that is said to be made neutral by a partly filled plane, or with a warning of a field, did no better than predicting no change, and those with a gap of over 6 eV were about 1.2 eV off. The work and the dipole are unchecked. About a fifth of the library was added after this comparison: most of its magnets, ordered alloys and semimetals, every crystal of over 24 atoms, and those with Pr, Nd or a noble gas.", "properties": {"valence offset": {"bar": "missed, with a mean error in a change of 0.92 eV, against a bar of 0.35 and 1.76 for predicting no change", "least_change_taken_as_resolved": "0.95 eV"}, "conduction offset": {"bar": "missed, with a mean error in a change of 0.70 eV, against a bar of 0.35 and 1.42 for predicting no change", "least_change_taken_as_resolved": "0.95 eV"}}}, "known_limit": "Where our DFT code holds a lanthanide's 4f shell in the core, it uses pslibrary's PAW files with an added f projector. That projector was set by agreement with VASP, so a repeat in VASP isn't wholly independent.", "warnings": ["The 4f electrons of Er and Tm are held in the core, as for a trivalent atom, by pslibrary's PAW files with an added f projector that was set by agreement with VASP.", "Nothing tests how far the two crystals would react in time, or whether this interface could be grown. Other faces, endings or oxygen contents can give very different values."], "caution": "Some of these results are doubtful; see the notes after them.", "substrate": {"formula": "TlErS2", "space_group": "R-3m", "lattice_lengths_A": [3.945, 3.945, 22.409], "face": "(0001)", "cells_in_the_ending": 2, "outer_planes_before_relaxing": "Tl, S₂ at 2.3 Å", "on_the_relaxed_bare_face": "each element's outermost atom lies at a depth of 0.0 Å for Tl, 1.8 Å for S and 3.3 Å for Er", "hse06_gap_eV": 1.81, "r2scan_rvv10_gap_without_spin_orbit_coupling_eV": 1.59, "spin_orbit_coupling_included": true, "bare_ionisation_energy_eV": 4.16, "bare_electron_affinity_eV": 2.35}, "film": {"formula": "RbTmO2", "space_group": "R-3m", "lattice_lengths_A": [3.403, 3.403, 19.381], "face": "(0001)", "cells_in_the_ending": 2, "outer_planes_before_relaxing": "Rb, O₂ at 2.1 Å", "on_the_relaxed_bare_face": "each element's outermost atom lies at a depth of 0.0 Å for Rb, 1.8 Å for O and 2.9 Å for Tm", "note": "The lattice lengths are the unstrained crystal's, and the bare levels the strained film's.", "hse06_gap_eV": 5.12, "r2scan_rvv10_gap_without_spin_orbit_coupling_eV": 4.12, "spin_orbit_coupling_included": true, "bare_ionisation_energy_eV": 2.19, "bare_electron_affinity_eV": -2.92}, "fit": "8 cells of RbTmO₂(0001) on 6 of TlErS₂(0001), with [1-210] along [1-100], in 80.9 Å² and 168 atoms; the film is strained by +0.4% and +0.4% in the plane and −0.3% along its normal", "values": {"valence_offset_eV": 1.01, "conduction_offset_eV": 4.31, "work_of_separation_J_per_m2": 0.14, "shortest_distance_across_A": 3.51, "interface_dipole_eV": -0.96, "alignment": "staggered (type II), with the lower conduction edge in TlErS₂ and the higher valence edge in RbTmO₂"}, "standard_errors": {}, "definitions": {"valence_offset_eV": "The film's valence edge less the substrate's.", "conduction_offset_eV": "The film's conduction edge less the substrate's.", "work_of_separation_J_per_m2": "The energy to part the interface into two relaxed slabs, with the film still strained.", "shortest_distance_across_A": "The shortest distance between an atom of the substrate and one of the film.", "interface_dipole_eV": "How far joining raises the film's levels against the substrate's, from where a common vacuum level puts them."}, "search": ["the learned potential PET-MAD, with D3's dispersion, relaxed 32 placings, and has a work of separation of 0.28 J/m² for this one", "TlErS₂(0001) is made neutral by a partly filled outer plane, and ends, before relaxing and in 2 cells of its face, in Tl, S₂ at 2.3 Å", "RbTmO₂(0001) is made neutral by a partly filled outer plane, and ends, before relaxing and in 2 cells of its face, in Rb, O₂ at 2.1 Å", "the potential has no spin, and was given Y in place of Er and Y in place of Tm"], "other_endings": [], "bonding": "shortest distance across 3.51 Å (Rb–Tl, the film's atom first); contacts within 1.17 times their covalent radii and 0.7 Å of both atoms' shortest: Rb–Tl 6.2 per nm² at 3.51–4.19 Å", "structure": {"cell_A": [[-5.918, -3.417, 0.0], [5.918, -10.25, 0.0], [0.0, 0.0, 57.6]], "symbols": "Tl S S Er Er S S Tl Tl S S Er Er S S Tl Tl S S Er Er S S Tl Tl S S Er Er S S Tl Tl S S Er Er S S Tl Tl S S Er Er S S Tl Tl S S Er Er S S Tl Tl S S Er Er S S Tl Tl S S Er Er S S Tl Rb O O Tm Tm O O Rb Rb O O Tm Tm O O Rb Rb O O Tm Tm O O Rb Rb O O Tm Tm O O Rb Rb O O Tm Tm O O Rb Rb O O Tm Tm O O Rb Rb O O Tm Tm O O Rb Rb O O Tm Tm O O Rb Rb O O Tm Tm O O Rb Rb O O Tm Tm O O Rb Rb O O Tm Tm O O Rb Rb O O Tm Tm O O Rb", "substrate_atoms": 72, "positions_from_the_learned_potential_A": [[-0.09, -6.88, 7.12], [-1.95, -7.95, 9.04], [1.94, -7.99, 8.98], [1.99, -5.68, 10.48], [-0.02, -9.12, 10.56], [0.03, -6.81, 12.05], [3.91, -6.85, 12.03], [1.97, -7.97, 14.28], [-1.97, -7.97, 14.28], [-0.0, -9.11, 16.54], [1.97, -5.69, 16.54], [3.95, -6.83, 18.02], [-0.0, -6.83, 18.02], [1.97, -7.97, 19.49], [-1.97, -7.97, 19.49], [1.97, -5.69, 21.75], [-0.0, -9.11, 21.75], [-0.01, -6.84, 24.1], [-1.93, -10.24, 24.12], [-1.95, -7.97, 25.6], [2.01, -7.98, 25.55], [2.0, -5.68, 27.05], [0.04, -9.08, 27.17], [0.22, -6.6, 28.83], [-2.07, -3.47, 7.12], [-3.92, -4.54, 9.04], [-0.04, -4.57, 8.98], [0.01, -2.27, 10.48], [-1.99, -5.7, 10.56], [-1.94, -3.39, 12.05], [1.94, -3.43, 12.03], [-0.0, -4.56, 14.28], [-3.95, -4.56, 14.28], [-1.97, -5.69, 16.54], [-0.0, -2.28, 16.54], [1.97, -3.42, 18.02], [-1.97, -3.42, 18.02], [-0.0, -4.56, 19.49], [-3.95, -4.56, 19.49], [-0.0, -2.28, 21.75], [-1.97, -5.69, 21.75], [-2.01, -3.43, 24.11], [-3.91, -6.81, 24.11], [-3.96, -4.58, 25.63], [0.02, -4.53, 25.54], [-0.02, -2.31, 27.17], [-1.93, -5.67, 27.18], [-1.9, -3.39, 29.04], [1.88, -10.3, 7.12], [0.02, -11.37, 9.04], [3.91, -11.41, 8.98], [3.96, -9.1, 10.48], [1.96, -12.53, 10.56], [2.0, -10.23, 12.05], [5.89, -10.26, 12.03], [3.95, -11.39, 14.28], [-0.0, -11.39, 14.28], [1.97, -12.53, 16.54], [3.95, -9.11, 16.54], [5.92, -10.25, 18.02], [1.97, -10.25, 18.02], [3.95, -11.39, 19.49], [-0.0, -11.39, 19.49], [3.95, -9.11, 21.75], [1.97, -12.53, 21.75], [1.95, -10.29, 24.12], [-5.89, -3.42, 24.14], [-0.02, -11.41, 25.62], [-1.95, -1.14, 25.58], [3.92, -9.14, 27.14], [-3.92, -2.31, 27.16], [1.97, -10.35, 28.83], [-1.88, -6.53, 50.48], [-1.0, -4.98, 48.53], [-0.93, -8.3, 48.64], [-2.95, -8.37, 47.53], [0.02, -6.64, 47.38], [-1.97, -6.67, 46.25], [1.02, -4.91, 46.3], [-0.97, -8.36, 44.19], [-0.97, -4.94, 44.19], [0.02, -6.65, 42.09], [-2.94, -8.36, 42.09], [1.0, -4.94, 40.97], [-1.96, -6.65, 40.97], [-0.97, -8.36, 39.86], [-0.97, -4.94, 39.86], [-2.94, -8.36, 37.75], [0.02, -6.65, 37.75], [-1.96, -6.61, 35.73], [-1.99, -10.09, 35.73], [-0.97, -4.93, 34.39], [-0.99, -8.36, 34.6], [-2.92, -8.33, 33.47], [-0.03, -6.73, 33.34], [-2.16, -6.88, 31.42], [1.08, -8.24, 50.48], [1.96, -6.69, 48.53], [2.03, -10.01, 48.64], [0.01, -10.08, 47.53], [2.98, -8.35, 47.38], [0.99, -8.38, 46.25], [-1.94, -10.03, 46.3], [1.99, -10.07, 44.19], [1.99, -6.65, 44.19], [2.98, -8.36, 42.09], [0.02, -10.07, 42.09], [-1.96, -10.07, 40.97], [1.0, -8.36, 40.97], [1.99, -10.07, 39.86], [1.99, -6.65, 39.86], [0.02, -10.07, 37.75], [2.97, -8.36, 37.75], [1.01, -8.34, 35.75], [1.0, -11.81, 35.7], [1.98, -6.64, 34.44], [1.99, -10.08, 34.56], [0.01, -10.05, 33.49], [2.95, -8.4, 33.39], [0.86, -8.57, 31.56], [4.04, -9.95, 50.48], [-1.0, -11.82, 48.53], [-0.93, -1.46, 48.64], [2.97, -11.78, 47.53], [0.02, -13.47, 47.38], [3.95, -10.09, 46.25], [1.02, -11.74, 46.3], [-0.97, -1.53, 44.19], [-0.97, -11.78, 44.19], [0.02, -13.48, 42.09], [2.98, -11.78, 42.09], [1.0, -11.78, 40.97], [3.96, -10.07, 40.97], [-0.97, -1.53, 39.86], [-0.97, -11.78, 39.86], [2.97, -11.78, 37.75], [0.02, -13.48, 37.75], [3.97, -10.06, 35.75], [-1.97, -3.26, 35.64], [-0.96, -11.76, 34.51], [-0.98, -1.53, 34.52], [3.01, -11.7, 33.38], [-0.01, -13.51, 33.35], [4.15, -9.73, 31.43], [-4.84, -4.82, 50.48], [-3.95, -3.28, 48.53], [-3.89, -6.59, 48.64], [0.01, -3.24, 47.53], [-2.94, -4.93, 47.38], [-4.93, -4.97, 46.25], [-1.94, -3.2, 46.3], [-3.93, -6.65, 44.19], [-3.93, -3.23, 44.19], [-2.94, -4.94, 42.09], [0.02, -3.23, 42.09], [-1.96, -3.23, 40.97], [-4.92, -4.94, 40.97], [-3.93, -6.65, 39.86], [-3.93, -3.23, 39.86], [0.02, -3.23, 37.75], [-2.94, -4.94, 37.75], [-4.9, -4.91, 35.71], [0.96, -4.96, 35.67], [-3.91, -3.21, 34.39], [-3.95, -6.65, 34.57], [0.04, -3.19, 33.4], [-2.99, -5.0, 33.29], [0.87, -1.66, 31.38]], "relaxed_positions_A": [[-0.09, -6.88, 7.12], [-1.95, -7.95, 9.04], [1.94, -7.99, 8.98], [1.99, -5.68, 10.48], [-0.02, -9.12, 10.56], [0.03, -6.81, 12.05], [3.91, -6.85, 12.03], [1.97, -7.97, 14.28], [-1.97, -7.97, 14.28], [0.0, -9.11, 16.54], [1.97, -5.69, 16.54], [3.95, -6.83, 18.02], [0.0, -6.83, 18.02], [1.97, -7.97, 19.49], [-1.97, -7.97, 19.49], [1.97, -5.69, 21.75], [0.0, -9.11, 21.75], [-0.01, -6.84, 24.0], [-1.94, -10.24, 24.02], [-1.96, -7.96, 25.5], [2.0, -7.98, 25.47], [1.99, -5.68, 26.91], [0.02, -9.08, 27.0], [0.21, -6.6, 28.8], [-2.07, -3.47, 7.12], [-3.92, -4.54, 9.04], [-0.04, -4.57, 8.98], [0.01, -2.27, 10.48], [-1.99, -5.7, 10.56], [-1.94, -3.39, 12.05], [1.94, -3.43, 12.03], [0.0, -4.56, 14.28], [-3.95, -4.56, 14.28], [-1.97, -5.69, 16.54], [0.0, -2.28, 16.54], [1.97, -3.42, 18.02], [-1.97, -3.42, 18.02], [0.0, -4.56, 19.49], [-3.95, -4.56, 19.49], [0.0, -2.28, 21.75], [-1.97, -5.69, 21.75], [-2.0, -3.43, 24.02], [-3.92, -6.82, 24.02], [-3.96, -4.58, 25.52], [0.01, -4.53, 25.47], [-0.02, -2.3, 26.99], [-1.94, -5.67, 27.01], [-1.9, -3.37, 28.98], [1.88, -10.3, 7.12], [0.02, -11.37, 9.04], [3.91, -11.41, 8.98], [3.96, -9.1, 10.48], [1.96, -12.53, 10.56], [2.0, -10.23, 12.05], [5.89, -10.26, 12.03], [3.95, -11.39, 14.28], [0.0, -11.39, 14.28], [1.97, -12.53, 16.54], [3.95, -9.11, 16.54], [5.92, -10.25, 18.02], [1.97, -10.25, 18.02], [3.95, -11.39, 19.49], [0.0, -11.39, 19.49], [3.95, -9.11, 21.75], [1.97, -12.53, 21.75], [1.95, -10.28, 24.02], [-5.9, -3.41, 24.04], [-0.03, -11.41, 25.52], [-1.96, -1.14, 25.5], [3.91, -9.13, 26.98], [-3.93, -2.3, 26.99], [1.9, -10.35, 28.78], [-1.88, -6.52, 50.46], [-0.99, -4.98, 48.51], [-0.93, -8.29, 48.62], [-2.95, -8.36, 47.51], [0.02, -6.63, 47.36], [-1.97, -6.67, 46.23], [1.03, -4.9, 46.28], [-0.97, -8.35, 44.17], [-0.97, -4.94, 44.17], [0.02, -6.65, 42.07], [-2.94, -8.35, 42.07], [1.0, -4.94, 40.95], [-1.95, -6.64, 40.95], [-0.97, -8.35, 39.84], [-0.97, -4.94, 39.84], [-2.94, -8.35, 37.73], [0.02, -6.64, 37.73], [-1.95, -6.61, 35.65], [-1.98, -10.09, 35.64], [-0.97, -4.92, 34.41], [-0.98, -8.36, 34.6], [-2.92, -8.33, 33.49], [-0.03, -6.72, 33.36], [-2.13, -6.88, 31.55], [1.08, -8.23, 50.46], [1.97, -6.69, 48.51], [2.03, -10.0, 48.62], [0.01, -10.07, 47.51], [2.98, -8.34, 47.36], [0.99, -8.38, 46.23], [-1.93, -10.03, 46.28], [1.99, -10.06, 44.17], [1.99, -6.64, 44.17], [2.98, -8.35, 42.07], [0.02, -10.06, 42.07], [-1.95, -10.06, 40.95], [1.0, -8.35, 40.95], [1.99, -10.06, 39.84], [1.99, -6.64, 39.84], [0.02, -10.06, 37.73], [2.98, -8.35, 37.73], [1.02, -8.33, 35.67], [1.01, -11.8, 35.61], [1.99, -6.63, 34.46], [2.0, -10.08, 34.57], [0.03, -10.03, 33.5], [2.95, -8.4, 33.4], [0.93, -8.52, 31.65], [4.04, -9.94, 50.46], [-0.99, -11.81, 48.51], [-0.93, -1.46, 48.62], [2.97, -11.78, 47.51], [0.02, -13.47, 47.36], [3.95, -10.09, 46.23], [1.03, -11.73, 46.28], [-0.97, -1.52, 44.17], [-0.97, -11.77, 44.17], [0.02, -13.48, 42.07], [2.98, -11.77, 42.07], [1.0, -11.77, 40.95], [3.96, -10.06, 40.95], [-0.97, -1.52, 39.84], [-0.97, -11.77, 39.84], [2.98, -11.77, 37.73], [0.02, -13.48, 37.73], [3.98, -10.05, 35.66], [-1.97, -3.25, 35.58], [-0.95, -11.75, 34.49], [-0.97, -1.53, 34.55], [3.01, -11.7, 33.42], [0.0, -13.52, 33.37], [4.07, -9.92, 31.56], [-4.84, -4.82, 50.46], [-3.95, -3.27, 48.51], [-3.89, -6.58, 48.62], [0.01, -3.24, 47.51], [-2.93, -4.93, 47.36], [-4.93, -4.96, 46.23], [-1.93, -3.19, 46.28], [-3.93, -6.64, 44.17], [-3.93, -3.23, 44.17], [-2.94, -4.94, 42.07], [0.02, -3.23, 42.07], [-1.95, -3.23, 40.95], [-4.91, -4.94, 40.95], [-3.93, -6.64, 39.84], [-3.93, -3.23, 39.84], [0.02, -3.23, 37.73], [-2.94, -4.94, 37.73], [-4.9, -4.91, 35.64], [0.97, -4.96, 35.6], [-3.91, -3.21, 34.42], [-3.94, -6.65, 34.57], [0.05, -3.18, 33.43], [-2.98, -5.0, 33.33], [0.93, -1.62, 31.53]], "largest_force_eV_per_A": 0.06}, "notes_on_the_results": {"warnings": ["TlErS₂'s bare levels, and so the dipole, are those of its partly filled plane, and may be far from a real surface's. So may the line-up, where the crystals hardly bond.", "Alone, the slab of RbTmO₂ has states deep in its gap, as a face that isn't fully reconstructed does. Its bare levels, the dipole and the work may therefore be far from a real surface's, and so may the line-up where the crystals hardly bond."]}, "run_times": ["structure search with the learned potential PET-MAD and D3 (168 atoms): 263 s on 16 vCPUs (AMD EPYC).", "r²SCAN+rVV10 potentials and edges of a bulk crystal in our DFT code, 2 runs (4 atoms): 5 s each on 16 vCPUs (AMD EPYC).", "HSE06 band edges of a bulk crystal in our DFT code, 2 runs (4 atoms): 23 to 40 s each on 16 vCPUs (AMD EPYC).", "r²SCAN+rVV10 relaxation of a slab in our DFT code, 3 runs (72 to 168 atoms): 44 to 998 s each on 16 vCPUs (AMD EPYC, Intel Xeon).", "r²SCAN+rVV10 single point of a slab in our DFT code, 3 runs (72 to 168 atoms): 24 to 523 s each on 16 vCPUs (AMD EPYC, Intel Xeon)."]}